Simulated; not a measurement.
{"series": "Reactions at a model of a silazane ring of two Si (silicon nitride, as cyclo[NHSiH2NHSiH2]), at its H–cyclo[NSiH2NHSiH2]: exchange", "what_changes": "the molecule", "about": "These values are gathered from the members' own records, and the series may have further members that aren't given here. A pair of members is compared in the methods that have both. The methods disagree on it if two put it in opposite orders, each by more than any stated margin, and it's otherwise too close to tell if one is within that margin. Signs are counted likewise. A percentage is null where the mean size is within the margin. Agreement between methods doesn't show that they're right.", "quantities": [{"quantity": "the reaction's enthalpy at 298 K, in kJ/mol", "methods_and_checks": ["Single points in def2-TZVPD in PySCF, on ωB97X-D3(BJ) structures (or in a few cases ωB97X-V's) that the learned potential OrbMol-v2 proposed, with harmonic thermal terms. Each is one reaction of free molecules in the gas, which was listed by rule, and the pair may react faster in another way. Against measurements on small molecules, ωB97M-V missed three of our five marks. Its reaction enthalpies are off by 7 kJ/mol on average (8%) in 27 cases with no transition metal, which passed, and by 20 (24%) in 14 with one, which missed. Its 16 rates of abstraction are off threefold on average, which passed. Its 12 other rates are off twentyfold, and their changes between like cases by 106%, which missed. The worst are its only two of transition metals: Ti(NMe2)4 with NH3 is ten million times too slow, for no known reason, and Fe(CO)4 with H2, which changes spin, 20,000 times too fast. Its 20 activation energies are off by 7 kJ/mol (42%), which missed. In that order CCSD(T), which lacks that Ti case, is off by 6%, 16%, elevenfold, eightfold and 21%. Four more cases have no calculated rate. Nearly all the rates are of silanes and germanes, and none is of Mo, W, Ru, Rh or Ir, nor of an exchange between centres, a silylation, an addition to an oxo or a transfer of O. The second reactant is a small molecule that stands for one site of a surface, and its other groups only cap the bonds that would go on into the solid. It's free in the gas, so it lacks the solid's stiffness, crowding and neighbouring sites, and a cap that bends round and binds can set a value or a trend. Each molecule is taken as a monomer, though some dimerise, as many of Al's do. No site's model was checked against a measurement on a surface. So a small difference between two sites may be chance."], "members": [{"member": "Al(CH3)3 + cyclo[NHSiH2NHSiH2] → Al(cyclo[NSiH2NHSiH2])(CH3)2 + CH4", "note": "Its own record has doubts.", "ωB97M-V": -122.4, "PW6B95-D3(BJ)": -125.5, "PBE0-D3(BJ)": -121.3, "r²SCAN-D4": -126.7}, {"member": "Al(CH3CH(CH3)O)(CH3)2 + cyclo[NHSiH2NHSiH2] → Al(cyclo[NSiH2NHSiH2])(CH3)2 + CH3CH(CH3)OH", "note": "Its own record has doubts.", "ωB97M-V": 24.3, "PW6B95-D3(BJ)": 23.3, "PBE0-D3(BJ)": 19.7, "r²SCAN-D4": 24.0}, {"member": "Al(CH3CH(CH3)O)(CH3)2 + cyclo[NHSiH2NHSiH2] → Al(cyclo[NSiH2NHSiH2])(CH3CH(CH3)O)(CH3) + CH4", "note": "Its own record has doubts.", "ωB97M-V": -118.1, "PW6B95-D3(BJ)": -122.3, "PBE0-D3(BJ)": -117.3, "r²SCAN-D4": -121.9}, {"member": "Hf(CH3)2Cp2 + cyclo[NHSiH2NHSiH2] → Hf(cyclo[NSiH2NHSiH2])(CH3)2Cp + CpH (Cp is cyclopentadienyl, C5H5)", "note": "Its own record has doubts.", "ωB97M-V": 59.9, "PW6B95-D3(BJ)": 67.0, "PBE0-D3(BJ)": 56.8, "r²SCAN-D4": 53.3}, {"member": "Hf(CH3)2Cp2 + cyclo[NHSiH2NHSiH2] → Hf(cyclo[NSiH2NHSiH2])(CH3)Cp2 + CH4 (Cp is cyclopentadienyl, C5H5)", "note": "Its own record has doubts.", "ωB97M-V": -138.1, "PW6B95-D3(BJ)": -146.5, "PBE0-D3(BJ)": -139.4, "r²SCAN-D4": -140.4}, {"member": "Hf(CH3O)(MeCp)2(CH3) + cyclo[NHSiH2NHSiH2] → Hf(cyclo[NSiH2NHSiH2])(CH3O)(MeCp)(CH3) + MeCpH (MeCp is methylcyclopentadienyl, C6H7)", "note": "Its own record has doubts.", "ωB97M-V": 41.7, "PW6B95-D3(BJ)": 47.6, "PBE0-D3(BJ)": 35.5, "r²SCAN-D4": 33.7}, {"member": "Hf(CH3O)(MeCp)2(CH3) + cyclo[NHSiH2NHSiH2] → Hf(cyclo[NSiH2NHSiH2])(CH3O)(MeCp)2 + CH4 (MeCp is methylcyclopentadienyl, C6H7)", "note": "Its own record has doubts.", "ωB97M-V": -126.3, "PW6B95-D3(BJ)": -133.6, "PBE0-D3(BJ)": -126.8, "r²SCAN-D4": -127.3}, {"member": "Hf(CH3O)(MeCp)2(CH3) + cyclo[NHSiH2NHSiH2] → Hf(cyclo[NSiH2NHSiH2])(MeCp)2(CH3) + CH3OH (MeCp is methylcyclopentadienyl, C6H7)", "note": "Its own record has doubts.", "ωB97M-V": 32.8, "PW6B95-D3(BJ)": 28.8, "PBE0-D3(BJ)": 28.1, "r²SCAN-D4": 38.9}, {"member": "Hf(CH3O)3Cp + cyclo[NHSiH2NHSiH2] → Hf(cyclo[NSiH2NHSiH2])(CH3O)2Cp + CH3OH (Cp is cyclopentadienyl, C5H5)", "note": "Its own record has doubts.", "ωB97M-V": 34.4, "PW6B95-D3(BJ)": 33.3, "PBE0-D3(BJ)": 31.1, "r²SCAN-D4": 37.7}, {"member": "Hf(CH3O)3Cp + cyclo[NHSiH2NHSiH2] → Hf(cyclo[NSiH2NHSiH2])(CH3O)3 + CpH (Cp is cyclopentadienyl, C5H5)", "note": "Its own record has doubts.", "ωB97M-V": 49.9, "PW6B95-D3(BJ)": 53.7, "PBE0-D3(BJ)": 48.8, "r²SCAN-D4": 48.1}, {"member": "Hf(MeCp)2(CH3)2 + cyclo[NHSiH2NHSiH2] → Hf(cyclo[NSiH2NHSiH2])(MeCp)(CH3)2 + MeCpH (MeCp is methylcyclopentadienyl, C6H7)", "note": "Its own record has doubts.", "ωB97M-V": 61.1, "PW6B95-D3(BJ)": 66.2, "PBE0-D3(BJ)": 55.0, "r²SCAN-D4": 52.2}, {"member": "Hf(MeCp)2(CH3)2 + cyclo[NHSiH2NHSiH2] → Hf(cyclo[NSiH2NHSiH2])(MeCp)2(CH3) + CH4 (MeCp is methylcyclopentadienyl, C6H7)", "note": "Its own record has doubts.", "ωB97M-V": -137.0, "PW6B95-D3(BJ)": -146.1, "PBE0-D3(BJ)": -138.4, "r²SCAN-D4": -138.6}, {"member": "Hf(N(CH3)2)3Cp + cyclo[NHSiH2NHSiH2] → Hf(cyclo[NSiH2NHSiH2])(N(CH3)2)2Cp + HN(CH3)2 (Cp is cyclopentadienyl, C5H5)", "note": "Its own record has doubts.", "ωB97M-V": -40.4, "PW6B95-D3(BJ)": -43.3, "PBE0-D3(BJ)": -41.4, "r²SCAN-D4": -38.5}, {"member": "Hf(N(CH3)2)3Cp + cyclo[NHSiH2NHSiH2] → Hf(cyclo[NSiH2NHSiH2])(N(CH3)2)3 + CpH (Cp is cyclopentadienyl, C5H5)", "note": "Its own record has doubts.", "ωB97M-V": 51.1, "PW6B95-D3(BJ)": 54.1, "PBE0-D3(BJ)": 44.7, "r²SCAN-D4": 44.7}, {"member": "Hf(N(CH3)2)4 + cyclo[NHSiH2NHSiH2] → Hf(cyclo[NSiH2NHSiH2])(N(CH3)2)3 + HN(CH3)2", "note": "Its own record has doubts.", "ωB97M-V": -33.2, "PW6B95-D3(BJ)": -36.3, "PBE0-D3(BJ)": -34.3, "r²SCAN-D4": -32.8}, {"member": "HfCl4 + cyclo[NHSiH2NHSiH2] → Hf(cyclo[NSiH2NHSiH2])Cl3 + HCl", "note": "Its own record has doubts.", "ωB97M-V": 44.7, "PW6B95-D3(BJ)": 45.8, "PBE0-D3(BJ)": 45.2, "r²SCAN-D4": 48.9}, {"member": "HfCp2Cl2 + cyclo[NHSiH2NHSiH2] → Hf(cyclo[NSiH2NHSiH2])Cp2Cl + HCl (Cp is cyclopentadienyl, C5H5)", "note": "Its own record has doubts.", "ωB97M-V": 65.0, "PW6B95-D3(BJ)": 63.9, "PBE0-D3(BJ)": 66.3, "r²SCAN-D4": 68.0}, {"member": "HfCp2Cl2 + cyclo[NHSiH2NHSiH2] → Hf(cyclo[NSiH2NHSiH2])CpCl2 + CpH (Cp is cyclopentadienyl, C5H5)", "note": "Its own record has doubts.", "ωB97M-V": 43.9, "PW6B95-D3(BJ)": 51.1, "PBE0-D3(BJ)": 40.9, "r²SCAN-D4": 34.7}, {"member": "HfCpCl3 + cyclo[NHSiH2NHSiH2] → Hf(cyclo[NSiH2NHSiH2])Cl3 + CpH (Cp is cyclopentadienyl, C5H5)", "note": "Its own record has doubts.", "ωB97M-V": 67.2, "PW6B95-D3(BJ)": 70.9, "PBE0-D3(BJ)": 64.8, "r²SCAN-D4": 58.9}, {"member": "HfCpCl3 + cyclo[NHSiH2NHSiH2] → Hf(cyclo[NSiH2NHSiH2])CpCl2 + HCl (Cp is cyclopentadienyl, C5H5)", "note": "Its own record has doubts.", "ωB97M-V": 54.9, "PW6B95-D3(BJ)": 55.6, "PBE0-D3(BJ)": 56.0, "r²SCAN-D4": 58.3}, {"member": "HfI4 + cyclo[NHSiH2NHSiH2] → Hf(cyclo[NSiH2NHSiH2])I3 + HI", "note": "Its own record has doubts.", "ωB97M-V": 18.7, "PW6B95-D3(BJ)": 27.3, "PBE0-D3(BJ)": 26.5, "r²SCAN-D4": 26.0}, {"member": "Mo(N(CH3)2)4 + cyclo[NHSiH2NHSiH2] → Mo(cyclo[NSiH2NHSiH2])(N(CH3)2)3 + HN(CH3)2", "note": "Its own record has doubts.", "ωB97M-V": -1.2, "PW6B95-D3(BJ)": -4.7, "PBE0-D3(BJ)": -3.7, "r²SCAN-D4": 0.9}, {"member": "MoCl5 + cyclo[NHSiH2NHSiH2] → Mo(cyclo[NSiH2NHSiH2])Cl4 + HCl", "note": "Its own record has doubts.", "ωB97M-V": -55.8, "PW6B95-D3(BJ)": -47.7, "PBE0-D3(BJ)": -47.7, "r²SCAN-D4": -37.8}, {"member": "MoF6 + cyclo[NHSiH2NHSiH2] → Mo(cyclo[NSiH2NHSiH2])F5 + HF", "note": "Its own record has doubts.", "ωB97M-V": 2.8, "PW6B95-D3(BJ)": -7.6, "PBE0-D3(BJ)": -4.6, "r²SCAN-D4": 13.1}, {"member": "MoH2Cp2 + cyclo[NHSiH2NHSiH2] → MoH(cyclo[NSiH2NHSiH2])Cp2 + H2 (Cp is cyclopentadienyl, C5H5)", "note": "Its own record has doubts.", "ωB97M-V": 26.9, "PW6B95-D3(BJ)": 21.0, "PBE0-D3(BJ)": 26.5, "r²SCAN-D4": 19.0}, {"member": "MoO2(acac)2 + cyclo[NHSiH2NHSiH2] → MoO2(cyclo[NSiH2NHSiH2])(acac) + Hacac (acac is acetylacetonate, C5H7O2)", "note": "Its own record has doubts.", "ωB97M-V": 39.5, "PW6B95-D3(BJ)": 33.8, "PBE0-D3(BJ)": 25.8, "r²SCAN-D4": 39.7}, {"member": "MoO2Br2 + cyclo[NHSiH2NHSiH2] → MoO2(cyclo[NSiH2NHSiH2])Br + HBr", "note": "Its own record has doubts.", "ωB97M-V": 14.9, "PW6B95-D3(BJ)": 18.3, "PBE0-D3(BJ)": 16.3, "r²SCAN-D4": 19.7}, {"member": "MoOF4 + cyclo[NHSiH2NHSiH2] → MoO(cyclo[NSiH2NHSiH2])F3 + HF", "note": "Its own record has doubts.", "ωB97M-V": 22.4, "PW6B95-D3(BJ)": 12.5, "PBE0-D3(BJ)": 11.8, "r²SCAN-D4": 27.7}, {"member": "Ru(C2H5)Cp(CO)2 + cyclo[NHSiH2NHSiH2] → Ru(cyclo[NSiH2NHSiH2])Cp(CO)2 + C2H6 (Cp is cyclopentadienyl, C5H5)", "note": "Its own record has doubts.", "ωB97M-V": -2.9, "PW6B95-D3(BJ)": -4.4, "PBE0-D3(BJ)": 0.4, "r²SCAN-D4": 1.7}, {"member": "Si(CH3)2(N(CH3)2)2 + cyclo[NHSiH2NHSiH2] → Si(CH3)2(N(CH3)2)(cyclo[NSiH2NHSiH2]) + HN(CH3)2", "note": "Its own record has doubts.", "ωB97M-V": -26.4, "PW6B95-D3(BJ)": -28.8, "PBE0-D3(BJ)": -29.1, "r²SCAN-D4": -28.2}, {"member": "Si(CH3)3(N(CH3)2) + cyclo[NHSiH2NHSiH2] → Si(CH3)3(cyclo[NSiH2NHSiH2]) + HN(CH3)2", "note": "Its own record has doubts.", "ωB97M-V": -26.9, "PW6B95-D3(BJ)": -29.8, "PBE0-D3(BJ)": -30.4, "r²SCAN-D4": -29.0}, {"member": "Si(CH3)3(NHSi(CH3)3) + cyclo[NHSiH2NHSiH2] → Si(CH3)3(cyclo[NSiH2NHSiH2]) + Si(CH3)3(NH2)", "note": "Its own record has doubts.", "ωB97M-V": -11.9, "PW6B95-D3(BJ)": -11.8, "PBE0-D3(BJ)": -13.9, "r²SCAN-D4": -13.9}, {"member": "Si(CH3)3(OCH3) + cyclo[NHSiH2NHSiH2] → Si(CH3)3(cyclo[NSiH2NHSiH2]) + CH3OH", "note": "Its own record has doubts.", "ωB97M-V": 23.1, "PW6B95-D3(BJ)": 21.4, "PBE0-D3(BJ)": 16.7, "r²SCAN-D4": 23.9}, {"member": "Si(OCH3)3(CH2CH2CH3) + cyclo[NHSiH2NHSiH2] → Si(OCH3)2(CH2CH2CH3)(cyclo[NSiH2NHSiH2]) + CH3OH", "note": "Its own record has doubts.", "ωB97M-V": 14.8, "PW6B95-D3(BJ)": 13.9, "PBE0-D3(BJ)": 8.8, "r²SCAN-D4": 16.4}, {"member": "SiCl(CH3)3 + cyclo[NHSiH2NHSiH2] → Si(CH3)3(cyclo[NSiH2NHSiH2]) + HCl", "note": "Its own record has doubts.", "ωB97M-V": 28.1, "PW6B95-D3(BJ)": 29.2, "PBE0-D3(BJ)": 28.6, "r²SCAN-D4": 30.0}, {"member": "SiCl3(CH2CH2CH3) + cyclo[NHSiH2NHSiH2] → SiCl2(CH2CH2CH3)(cyclo[NSiH2NHSiH2]) + HCl", "note": "Its own record has doubts.", "ωB97M-V": -1.6, "PW6B95-D3(BJ)": -0.4, "PBE0-D3(BJ)": -0.6, "r²SCAN-D4": 1.9}, {"member": "Ti(N(CH3)2)4 + cyclo[NHSiH2NHSiH2] → Ti(cyclo[NSiH2NHSiH2])(N(CH3)2)3 + HN(CH3)2", "note": "Its own record has doubts.", "ωB97M-V": -26.7, "PW6B95-D3(BJ)": -30.4, "PBE0-D3(BJ)": -28.3, "r²SCAN-D4": -24.3}, {"member": "WCl5 + cyclo[NHSiH2NHSiH2] → W(cyclo[NSiH2NHSiH2])Cl4 + HCl", "note": "Its own record has doubts.", "ωB97M-V": -52.9, "PW6B95-D3(BJ)": -46.5, "PBE0-D3(BJ)": -45.9, "r²SCAN-D4": -37.9}, {"member": "WF6 + cyclo[NHSiH2NHSiH2] → W(cyclo[NSiH2NHSiH2])F5 + HF", "note": "Its own record has doubts.", "ωB97M-V": 20.1, "PW6B95-D3(BJ)": 11.6, "PBE0-D3(BJ)": 12.6, "r²SCAN-D4": 27.4}, {"member": "Zr(N(CH3)2)4 + cyclo[NHSiH2NHSiH2] → Zr(cyclo[NSiH2NHSiH2])(N(CH3)2)3 + HN(CH3)2", "note": "Its own record has doubts.", "ωB97M-V": -31.6, "PW6B95-D3(BJ)": -35.0, "PBE0-D3(BJ)": -32.6, "r²SCAN-D4": -29.6}], "agreement": {"margin": 4.0, "all methods": {"on_each_member's_sign": {"agree": 36, "disagree": 1, "too_close_to_tell": 3}, "on_each_pair's_order": {"agree": 693, "disagree": 21, "too_close_to_tell": 66}}, "PW6B95-D3(BJ) against ωB97M-V": {"on_each_member's_sign": {"agree": 36, "disagree": 0, "too_close_to_tell": 4}, "on_each_pair's_order": {"agree": 723, "disagree": 5, "too_close_to_tell": 52}, "mean_difference": -0.98, "mean_absolute_difference_as_percent_of_the_mean_size": 9.6, "mean_absolute_difference_in_changes_between_members_as_percent_of_their_mean_size": 9.4}, "PBE0-D3(BJ) against ωB97M-V": {"on_each_member's_sign": {"agree": 36, "disagree": 0, "too_close_to_tell": 4}, "on_each_pair's_order": {"agree": 715, "disagree": 5, "too_close_to_tell": 60}, "mean_difference": -1.94, "mean_absolute_difference_as_percent_of_the_mean_size": 8.1, "mean_absolute_difference_in_changes_between_members_as_percent_of_their_mean_size": 7.7}, "r²SCAN-D4 against ωB97M-V": {"on_each_member's_sign": {"agree": 36, "disagree": 0, "too_close_to_tell": 4}, "on_each_pair's_order": {"agree": 714, "disagree": 9, "too_close_to_tell": 57}, "mean_difference": 0.827, "mean_absolute_difference_as_percent_of_the_mean_size": 10.3, "mean_absolute_difference_in_changes_between_members_as_percent_of_their_mean_size": 10.7}}}, {"quantity": "the enthalpy of the fastest path's highest saddle over the free reactants at 298 K, in kJ/mol", "methods_and_checks": ["Single points in def2-TZVPD in PySCF, on ωB97X-D3(BJ) structures (or in a few cases ωB97X-V's) that the learned potential OrbMol-v2 proposed, with harmonic thermal terms. Each is one reaction of free molecules in the gas, which was listed by rule, and the pair may react faster in another way. Against measurements on small molecules, ωB97M-V missed three of our five marks. Its reaction enthalpies are off by 7 kJ/mol on average (8%) in 27 cases with no transition metal, which passed, and by 20 (24%) in 14 with one, which missed. Its 16 rates of abstraction are off threefold on average, which passed. Its 12 other rates are off twentyfold, and their changes between like cases by 106%, which missed. The worst are its only two of transition metals: Ti(NMe2)4 with NH3 is ten million times too slow, for no known reason, and Fe(CO)4 with H2, which changes spin, 20,000 times too fast. Its 20 activation energies are off by 7 kJ/mol (42%), which missed. In that order CCSD(T), which lacks that Ti case, is off by 6%, 16%, elevenfold, eightfold and 21%. Four more cases have no calculated rate. Nearly all the rates are of silanes and germanes, and none is of Mo, W, Ru, Rh or Ir, nor of an exchange between centres, a silylation, an addition to an oxo or a transfer of O. The second reactant is a small molecule that stands for one site of a surface, and its other groups only cap the bonds that would go on into the solid. It's free in the gas, so it lacks the solid's stiffness, crowding and neighbouring sites, and a cap that bends round and binds can set a value or a trend. Each molecule is taken as a monomer, though some dimerise, as many of Al's do. No site's model was checked against a measurement on a surface. So a small difference between two sites may be chance."], "members": [{"member": "Al(CH3)3 + cyclo[NHSiH2NHSiH2] → Al(cyclo[NSiH2NHSiH2])(CH3)2 + CH4", "note": "Its own record has doubts.", "ωB97M-V": 6.8, "PW6B95-D3(BJ)": 3.8, "PBE0-D3(BJ)": -9.8, "r²SCAN-D4": -14.8}, {"member": "Al(CH3CH(CH3)O)(CH3)2 + cyclo[NHSiH2NHSiH2] → Al(cyclo[NSiH2NHSiH2])(CH3)2 + CH3CH(CH3)OH", "note": "Its own record has doubts.", "ωB97M-V": -35.6, "PW6B95-D3(BJ)": -34.8, "PBE0-D3(BJ)": -48.9, "r²SCAN-D4": -49.0}, {"member": "Hf(CH3)2Cp2 + cyclo[NHSiH2NHSiH2] → Hf(cyclo[NSiH2NHSiH2])(CH3)2Cp + CpH (Cp is cyclopentadienyl, C5H5)", "note": "Its own record has doubts.", "ωB97M-V": 123.2, "PW6B95-D3(BJ)": 123.0, "PBE0-D3(BJ)": 109.2, "r²SCAN-D4": 106.2}, {"member": "Hf(CH3)2Cp2 + cyclo[NHSiH2NHSiH2] → Hf(cyclo[NSiH2NHSiH2])(CH3)Cp2 + CH4 (Cp is cyclopentadienyl, C5H5)", "note": "Its own record has doubts.", "ωB97M-V": 46.8, "PW6B95-D3(BJ)": 36.0, "PBE0-D3(BJ)": 35.3, "r²SCAN-D4": 37.2}, {"member": "Hf(CH3O)(MeCp)2(CH3) + cyclo[NHSiH2NHSiH2] → Hf(cyclo[NSiH2NHSiH2])(CH3O)(MeCp)(CH3) + MeCpH (MeCp is methylcyclopentadienyl, C6H7)", "note": "Its own record has doubts.", "ωB97M-V": 110.4, "PW6B95-D3(BJ)": 109.5, "PBE0-D3(BJ)": 94.1, "r²SCAN-D4": 92.1}, {"member": "Hf(CH3O)(MeCp)2(CH3) + cyclo[NHSiH2NHSiH2] → Hf(cyclo[NSiH2NHSiH2])(MeCp)2(CH3) + CH3OH (MeCp is methylcyclopentadienyl, C6H7)", "note": "Its own record has doubts.", "ωB97M-V": 42.3, "PW6B95-D3(BJ)": 40.0, "PBE0-D3(BJ)": 37.5, "r²SCAN-D4": 41.7}, {"member": "Hf(CH3O)3Cp + cyclo[NHSiH2NHSiH2] → Hf(cyclo[NSiH2NHSiH2])(CH3O)2Cp + CH3OH (Cp is cyclopentadienyl, C5H5)", "note": "Its own record has doubts.", "ωB97M-V": 33.3, "PW6B95-D3(BJ)": 36.1, "PBE0-D3(BJ)": 30.3, "r²SCAN-D4": 29.1}, {"member": "Hf(CH3O)3Cp + cyclo[NHSiH2NHSiH2] → Hf(cyclo[NSiH2NHSiH2])(CH3O)3 + CpH (Cp is cyclopentadienyl, C5H5)", "note": "Its own record has doubts.", "ωB97M-V": 96.1, "PW6B95-D3(BJ)": 99.8, "PBE0-D3(BJ)": 84.1, "r²SCAN-D4": 76.9}, {"member": "Hf(MeCp)2(CH3)2 + cyclo[NHSiH2NHSiH2] → Hf(cyclo[NSiH2NHSiH2])(MeCp)(CH3)2 + MeCpH (MeCp is methylcyclopentadienyl, C6H7)", "note": "Its own record has doubts.", "ωB97M-V": 122.5, "PW6B95-D3(BJ)": 121.4, "PBE0-D3(BJ)": 107.7, "r²SCAN-D4": 105.6}, {"member": "Hf(MeCp)2(CH3)2 + cyclo[NHSiH2NHSiH2] → Hf(cyclo[NSiH2NHSiH2])(MeCp)2(CH3) + CH4 (MeCp is methylcyclopentadienyl, C6H7)", "note": "Its own record has doubts.", "ωB97M-V": 49.3, "PW6B95-D3(BJ)": 37.1, "PBE0-D3(BJ)": 37.8, "r²SCAN-D4": 40.4}, {"member": "Hf(N(CH3)2)3Cp + cyclo[NHSiH2NHSiH2] → Hf(cyclo[NSiH2NHSiH2])(N(CH3)2)2Cp + HN(CH3)2 (Cp is cyclopentadienyl, C5H5)", "note": "Its own record has doubts.", "ωB97M-V": 7.1, "PW6B95-D3(BJ)": 6.0, "PBE0-D3(BJ)": 2.1, "r²SCAN-D4": 4.0}, {"member": "Hf(N(CH3)2)3Cp + cyclo[NHSiH2NHSiH2] → Hf(cyclo[NSiH2NHSiH2])(N(CH3)2)3 + CpH (Cp is cyclopentadienyl, C5H5)", "note": "Its own record has doubts.", "ωB97M-V": 102.5, "PW6B95-D3(BJ)": 97.5, "PBE0-D3(BJ)": 81.6, "r²SCAN-D4": 80.1}, {"member": "Hf(N(CH3)2)4 + cyclo[NHSiH2NHSiH2] → Hf(cyclo[NSiH2NHSiH2])(N(CH3)2)3 + HN(CH3)2", "note": "Its own record has doubts.", "ωB97M-V": -10.2, "PW6B95-D3(BJ)": -7.4, "PBE0-D3(BJ)": -16.7, "r²SCAN-D4": -14.8}, {"member": "HfCl4 + cyclo[NHSiH2NHSiH2] → Hf(cyclo[NSiH2NHSiH2])Cl3 + HCl", "note": "Its own record has doubts.", "ωB97M-V": 43.2, "PW6B95-D3(BJ)": 43.9, "PBE0-D3(BJ)": 36.1, "r²SCAN-D4": 40.0}, {"member": "HfCp2Cl2 + cyclo[NHSiH2NHSiH2] → Hf(cyclo[NSiH2NHSiH2])Cp2Cl + HCl (Cp is cyclopentadienyl, C5H5)", "note": "Its own record has doubts.", "ωB97M-V": 29.3, "PW6B95-D3(BJ)": 26.8, "PBE0-D3(BJ)": 20.5, "r²SCAN-D4": 24.4}, {"member": "HfCp2Cl2 + cyclo[NHSiH2NHSiH2] → Hf(cyclo[NSiH2NHSiH2])CpCl2 + CpH (Cp is cyclopentadienyl, C5H5)", "note": "Its own record has doubts.", "ωB97M-V": 117.7, "PW6B95-D3(BJ)": 116.3, "PBE0-D3(BJ)": 103.9, "r²SCAN-D4": 100.4}, {"member": "HfCpCl3 + cyclo[NHSiH2NHSiH2] → Hf(cyclo[NSiH2NHSiH2])Cl3 + CpH (Cp is cyclopentadienyl, C5H5)", "note": "Its own record has doubts.", "ωB97M-V": 111.7, "PW6B95-D3(BJ)": 111.5, "PBE0-D3(BJ)": 95.5, "r²SCAN-D4": 91.4}, {"member": "HfCpCl3 + cyclo[NHSiH2NHSiH2] → Hf(cyclo[NSiH2NHSiH2])CpCl2 + HCl (Cp is cyclopentadienyl, C5H5)", "note": "Its own record has doubts.", "ωB97M-V": 50.1, "PW6B95-D3(BJ)": 50.1, "PBE0-D3(BJ)": 39.7, "r²SCAN-D4": 42.5}, {"member": "HfI4 + cyclo[NHSiH2NHSiH2] → Hf(cyclo[NSiH2NHSiH2])I3 + HI", "note": "Its own record has doubts.", "ωB97M-V": 37.7, "PW6B95-D3(BJ)": 36.5, "PBE0-D3(BJ)": 30.6, "r²SCAN-D4": 38.5}, {"member": "Mo(N(CH3)2)4 + cyclo[NHSiH2NHSiH2] → Mo(cyclo[NSiH2NHSiH2])(N(CH3)2)3 + HN(CH3)2", "note": "Its own record has doubts.", "ωB97M-V": 42.8, "PW6B95-D3(BJ)": 41.3, "PBE0-D3(BJ)": 39.6, "r²SCAN-D4": 41.7}, {"member": "MoCl5 + cyclo[NHSiH2NHSiH2] → Mo(cyclo[NSiH2NHSiH2])Cl4 + HCl", "note": "Its own record has doubts.", "ωB97M-V": -9.3, "PW6B95-D3(BJ)": -10.6, "PBE0-D3(BJ)": -19.5, "r²SCAN-D4": -14.7}, {"member": "MoF6 + cyclo[NHSiH2NHSiH2] → Mo(cyclo[NSiH2NHSiH2])F5 + HF", "note": "Its own record has doubts.", "ωB97M-V": 57.7, "PW6B95-D3(BJ)": 55.6, "PBE0-D3(BJ)": 55.0, "r²SCAN-D4": 53.9}, {"member": "MoH2Cp2 + cyclo[NHSiH2NHSiH2] → MoH(cyclo[NSiH2NHSiH2])Cp2 + H2 (Cp is cyclopentadienyl, C5H5)", "note": "Its own record has doubts.", "ωB97M-V": 236.8, "PW6B95-D3(BJ)": 230.3, "PBE0-D3(BJ)": 220.3, "r²SCAN-D4": 212.2}, {"member": "MoO2(acac)2 + cyclo[NHSiH2NHSiH2] → MoO2(cyclo[NSiH2NHSiH2])(acac) + Hacac (acac is acetylacetonate, C5H7O2)", "note": "Its own record has doubts.", "ωB97M-V": 7.0, "PW6B95-D3(BJ)": 11.2, "PBE0-D3(BJ)": -4.0, "r²SCAN-D4": -0.2}, {"member": "MoO2Br2 + cyclo[NHSiH2NHSiH2] → MoO2(cyclo[NSiH2NHSiH2])Br + HBr", "note": "Its own record has doubts.", "ωB97M-V": 50.9, "PW6B95-D3(BJ)": 51.6, "PBE0-D3(BJ)": 37.3, "r²SCAN-D4": 40.3}, {"member": "MoOF4 + cyclo[NHSiH2NHSiH2] → MoO(cyclo[NSiH2NHSiH2])F3 + HF", "note": "Its own record has doubts.", "ωB97M-V": 15.3, "PW6B95-D3(BJ)": 17.7, "PBE0-D3(BJ)": 10.3, "r²SCAN-D4": 12.1}, {"member": "Si(CH3)2(N(CH3)2)2 + cyclo[NHSiH2NHSiH2] → Si(CH3)2(N(CH3)2)(cyclo[NSiH2NHSiH2]) + HN(CH3)2", "note": "Its own record has doubts.", "ωB97M-V": 110.3, "PW6B95-D3(BJ)": 109.6, "PBE0-D3(BJ)": 103.9, "r²SCAN-D4": 106.4}, {"member": "Si(CH3)3(N(CH3)2) + cyclo[NHSiH2NHSiH2] → Si(CH3)3(cyclo[NSiH2NHSiH2]) + HN(CH3)2", "note": "Its own record has doubts.", "ωB97M-V": 107.4, "PW6B95-D3(BJ)": 107.4, "PBE0-D3(BJ)": 98.9, "r²SCAN-D4": 101.3}, {"member": "Si(CH3)3(NHSi(CH3)3) + cyclo[NHSiH2NHSiH2] → Si(CH3)3(cyclo[NSiH2NHSiH2]) + Si(CH3)3(NH2)", "note": "Its own record has doubts.", "ωB97M-V": 140.7, "PW6B95-D3(BJ)": 138.2, "PBE0-D3(BJ)": 128.3, "r²SCAN-D4": 133.5}, {"member": "Si(CH3)3(OCH3) + cyclo[NHSiH2NHSiH2] → Si(CH3)3(cyclo[NSiH2NHSiH2]) + CH3OH", "note": "Its own record has doubts.", "ωB97M-V": 144.3, "PW6B95-D3(BJ)": 144.2, "PBE0-D3(BJ)": 133.5, "r²SCAN-D4": 138.2}, {"member": "Si(OCH3)3(CH2CH2CH3) + cyclo[NHSiH2NHSiH2] → Si(OCH3)2(CH2CH2CH3)(cyclo[NSiH2NHSiH2]) + CH3OH", "note": "Its own record has doubts.", "ωB97M-V": 113.7, "PW6B95-D3(BJ)": 111.0, "PBE0-D3(BJ)": 104.6, "r²SCAN-D4": 106.9}, {"member": "SiCl(CH3)3 + cyclo[NHSiH2NHSiH2] → Si(CH3)3(cyclo[NSiH2NHSiH2]) + HCl", "note": "Its own record has doubts.", "ωB97M-V": 105.6, "PW6B95-D3(BJ)": 104.6, "PBE0-D3(BJ)": 101.7, "r²SCAN-D4": 107.5}, {"member": "SiCl3(CH2CH2CH3) + cyclo[NHSiH2NHSiH2] → SiCl2(CH2CH2CH3)(cyclo[NSiH2NHSiH2]) + HCl", "note": "Its own record has doubts.", "ωB97M-V": 43.7, "PW6B95-D3(BJ)": 43.4, "PBE0-D3(BJ)": 38.0, "r²SCAN-D4": 45.9}, {"member": "Ti(N(CH3)2)4 + cyclo[NHSiH2NHSiH2] → Ti(cyclo[NSiH2NHSiH2])(N(CH3)2)3 + HN(CH3)2", "note": "Its own record has doubts.", "ωB97M-V": 30.4, "PW6B95-D3(BJ)": 29.0, "PBE0-D3(BJ)": 21.0, "r²SCAN-D4": 22.6}, {"member": "WCl5 + cyclo[NHSiH2NHSiH2] → W(cyclo[NSiH2NHSiH2])Cl4 + HCl", "note": "Its own record has doubts.", "ωB97M-V": -17.2, "PW6B95-D3(BJ)": -16.7, "PBE0-D3(BJ)": -24.7, "r²SCAN-D4": -19.5}, {"member": "WF6 + cyclo[NHSiH2NHSiH2] → W(cyclo[NSiH2NHSiH2])F5 + HF", "note": "Its own record has doubts.", "ωB97M-V": 81.2, "PW6B95-D3(BJ)": 79.5, "PBE0-D3(BJ)": 77.6, "r²SCAN-D4": 76.3}, {"member": "Zr(N(CH3)2)4 + cyclo[NHSiH2NHSiH2] → Zr(cyclo[NSiH2NHSiH2])(N(CH3)2)3 + HN(CH3)2", "note": "Its own record has doubts.", "ωB97M-V": -8.7, "PW6B95-D3(BJ)": -7.5, "PBE0-D3(BJ)": -15.9, "r²SCAN-D4": -11.7}], "agreement": {"margin": 4.0, "all methods": {"on_each_member's_sign": {"agree": 34, "disagree": 1, "too_close_to_tell": 2}, "on_each_pair's_order": {"agree": 582, "disagree": 12, "too_close_to_tell": 72}}, "PW6B95-D3(BJ) against ωB97M-V": {"on_each_member's_sign": {"agree": 36, "disagree": 0, "too_close_to_tell": 1}, "on_each_pair's_order": {"agree": 615, "disagree": 3, "too_close_to_tell": 48}, "mean_difference": -1.19, "mean_absolute_difference_as_percent_of_the_mean_size": 3.3, "mean_absolute_difference_in_changes_between_members_as_percent_of_their_mean_size": 5.2}, "PBE0-D3(BJ) against ωB97M-V": {"on_each_member's_sign": {"agree": 34, "disagree": 1, "too_close_to_tell": 2}, "on_each_pair's_order": {"agree": 603, "disagree": 2, "too_close_to_tell": 61}, "mean_difference": -9.74, "mean_absolute_difference_as_percent_of_the_mean_size": 14.4, "mean_absolute_difference_in_changes_between_members_as_percent_of_their_mean_size": 8.2}, "r²SCAN-D4 against ωB97M-V": {"on_each_member's_sign": {"agree": 34, "disagree": 1, "too_close_to_tell": 2}, "on_each_pair's_order": {"agree": 589, "disagree": 8, "too_close_to_tell": 69}, "mean_difference": -8.44, "mean_absolute_difference_as_percent_of_the_mean_size": 12.9, "mean_absolute_difference_in_changes_between_members_as_percent_of_their_mean_size": 12.7}}}]}